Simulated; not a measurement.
{"formula": "Ba2Bi2O7", "space_group": "Imma", "property": "infrared spectrum", "method": {"name": "r²SCAN, from the harmonic vibrations at Γ and the Born charges", "program": "dft", "known_error": "In our tests of r²SCAN on 200 measured infrared and Raman lines of 41 crystals, half of the frequencies were within 1.6% and nine in ten within 7%, soft ones worst, but no intensity was compared with a measurement."}, "notes": ["By symmetry, the optical modes are 6Ag + 4B1g + 5B2g + 6B3g, seen in Raman spectra alone; 13B1u + 11B2u + 10B3u, seen in infrared spectra alone; and 8Au, seen in neither.", "The lines are at their harmonic, transverse frequencies. Stability away from Γ wasn't calculated. Intensities are areas, averaged over directions and for a mole of the formula as it's written. A relative one has the largest as 100, and is null where symmetry forbids the line. Brackets give the direction of the field that is absorbed. Only the main shares of the kinetic energy are given. A line with no motion named may still stretch bonds.", "The remaining notes are on the crystal's structure and ground state.", "The ground state's two gaps alone don't show whether spin–orbit coupling has inverted the bands."], "caution": "Some of these results are doubtful; see the notes after them.", "values": {"infrared_active_lines": 34, "strongest_line_cm-1": 308, "its_intensity_km_per_mol": 1395, "total_intensity_km_per_mol": 8812, "highest_polar_longitudinal_frequency_cm-1": 625, "lines": [{"frequency_cm-1": 44, "symmetry": "B1u (∥ c)", "relative_intensity": 1, "raman_active": false, "kinetic_energy": "Ba 88%"}, {"frequency_cm-1": 48, "symmetry": "B3u (∥ a)", "relative_intensity": 0, "raman_active": false, "kinetic_energy": "Ba 96%"}, {"frequency_cm-1": 56, "symmetry": "B2u (∥ b)", "relative_intensity": 1, "raman_active": false, "kinetic_energy": "Ba 81%"}, {"frequency_cm-1": 67, "symmetry": "Au", "relative_intensity": null, "raman_active": false, "kinetic_energy": "Ba 80%"}, {"frequency_cm-1": 70, "symmetry": "Au", "relative_intensity": null, "raman_active": false, "kinetic_energy": "Bi 53%, Ba 37%"}, {"frequency_cm-1": 76, "symmetry": "B1u (∥ c)", "relative_intensity": 0, "raman_active": false, "kinetic_energy": "Bi 48%, Ba 47%"}, {"frequency_cm-1": 77, "symmetry": "B2u (∥ b)", "relative_intensity": 0, "raman_active": false, "kinetic_energy": "Bi 63%, Ba 28%"}, {"frequency_cm-1": 79, "symmetry": "B3u (∥ a)", "relative_intensity": 0, "raman_active": false, "kinetic_energy": "Ba 60%, Bi 33%"}, {"frequency_cm-1": 89, "symmetry": "B1u (∥ c)", "relative_intensity": 9, "raman_active": false, "kinetic_energy": "Ba 59%, Bi 28%"}, {"frequency_cm-1": 92, "symmetry": "B2u (∥ b)", "relative_intensity": 2, "raman_active": false, "kinetic_energy": "Ba 64%, Bi 29%"}, {"frequency_cm-1": 100, "symmetry": "B3u (∥ a)", "relative_intensity": 0, "raman_active": false, "kinetic_energy": "Bi 50%, Ba 47%"}, {"frequency_cm-1": 108, "symmetry": "B1u (∥ c)", "relative_intensity": 0, "raman_active": false, "kinetic_energy": "Ba 58%, Bi 36%"}, {"frequency_cm-1": 109, "symmetry": "B3u (∥ a)", "relative_intensity": 0, "raman_active": false, "kinetic_energy": "Bi 64%, Ba 33%"}, {"frequency_cm-1": 113, "symmetry": "Au", "relative_intensity": null, "raman_active": false, "kinetic_energy": "Bi 58%, Ba 39%"}, {"frequency_cm-1": 134, "symmetry": "B1u (∥ c)", "relative_intensity": 11, "raman_active": false, "kinetic_energy": "Bi 53%, Ba 31%, O 15%"}, {"frequency_cm-1": 139, "symmetry": "B1g", "relative_intensity": null, "raman_active": true, "kinetic_energy": "O 100%"}, {"frequency_cm-1": 151, "symmetry": "B2u (∥ b)", "relative_intensity": 4, "raman_active": false, "kinetic_energy": "Bi 47%, O 35%, Ba 18%"}, {"frequency_cm-1": 154, "symmetry": "B3g", "relative_intensity": null, "raman_active": true, "kinetic_energy": "O 100%"}, {"frequency_cm-1": 155, "symmetry": "B3u (∥ a)", "relative_intensity": 7, "raman_active": false, "kinetic_energy": "Bi 53%, O 26%, Ba 21%"}, {"frequency_cm-1": 156, "symmetry": "B2u (∥ b)", "relative_intensity": 30, "raman_active": false, "kinetic_energy": "Ba 53%, O 26%, Bi 21%"}, {"frequency_cm-1": 165, "symmetry": "B1u (∥ c)", "relative_intensity": 2, "raman_active": false, "kinetic_energy": "Ba 56%, Bi 28%, O 16%"}, {"frequency_cm-1": 165, "symmetry": "Au", "relative_intensity": null, "raman_active": false, "kinetic_energy": "Bi 41%, Ba 37%, O 22%"}, {"frequency_cm-1": 194, "symmetry": "B1u (∥ c)", "relative_intensity": 0, "raman_active": false, "kinetic_energy": "Bi 84%"}, {"frequency_cm-1": 201, "symmetry": "B3g", "relative_intensity": null, "raman_active": true, "kinetic_energy": "O 100%"}, {"frequency_cm-1": 214, "symmetry": "B2u (∥ b)", "relative_intensity": 5, "raman_active": false, "kinetic_energy": "O 81%"}, {"frequency_cm-1": 215, "symmetry": "Au", "relative_intensity": null, "raman_active": false, "kinetic_energy": "O 89%"}, {"frequency_cm-1": 224, "symmetry": "B3u (∥ a)", "relative_intensity": 56, "raman_active": false, "kinetic_energy": "O 86%"}, {"frequency_cm-1": 238, "symmetry": "B2g", "relative_intensity": null, "raman_active": true, "kinetic_energy": "O 100%"}, {"frequency_cm-1": 247, "symmetry": "B1u (∥ c)", "relative_intensity": 19, "raman_active": false, "kinetic_energy": "O 84%"}, {"frequency_cm-1": 248, "symmetry": "Ag", "relative_intensity": null, "raman_active": true, "kinetic_energy": "O 100%"}, {"frequency_cm-1": 253, "symmetry": "B2u (∥ b)", "relative_intensity": 57, "raman_active": false, "kinetic_energy": "O 61%, Bi 29%"}, {"frequency_cm-1": 265, "symmetry": "B3u (∥ a)", "relative_intensity": 13, "raman_active": false, "kinetic_energy": "O 90%"}, {"frequency_cm-1": 270, "symmetry": "B1g", "relative_intensity": null, "raman_active": true, "kinetic_energy": "O 100%"}, {"frequency_cm-1": 277, "symmetry": "Ag", "relative_intensity": null, "raman_active": true, "kinetic_energy": "O 100%"}, {"frequency_cm-1": 281, "symmetry": "Au", "relative_intensity": null, "raman_active": false, "kinetic_energy": "O 95%"}, {"frequency_cm-1": 283, "symmetry": "B2u (∥ b)", "relative_intensity": 10, "raman_active": false, "kinetic_energy": "O 76%, Bi 21%"}, {"frequency_cm-1": 288, "symmetry": "B1u (∥ c)", "relative_intensity": 14, "raman_active": false, "kinetic_energy": "O 84%"}, {"frequency_cm-1": 305, "symmetry": "B3g", "relative_intensity": null, "raman_active": true, "kinetic_energy": "O 100%"}, {"frequency_cm-1": 307, "symmetry": "B2g", "relative_intensity": null, "raman_active": true, "kinetic_energy": "O 100%"}, {"frequency_cm-1": 308, "symmetry": "B3u (∥ a)", "relative_intensity": 100, "raman_active": false, "kinetic_energy": "O 76%, Bi 23%", "motion": "stretches Bi–O"}, {"frequency_cm-1": 313, "symmetry": "Au", "relative_intensity": null, "raman_active": false, "kinetic_energy": "O 78%, Bi 22%"}, {"frequency_cm-1": 330, "symmetry": "B1g", "relative_intensity": null, "raman_active": true, "kinetic_energy": "O 100%"}, {"frequency_cm-1": 334, "symmetry": "B1u (∥ c)", "relative_intensity": 18, "raman_active": false, "kinetic_energy": "O 74%, Bi 24%"}, {"frequency_cm-1": 335, "symmetry": "B2u (∥ b)", "relative_intensity": 2, "raman_active": false, "kinetic_energy": "O 98%"}, {"frequency_cm-1": 365, "symmetry": "B2g", "relative_intensity": null, "raman_active": true, "kinetic_energy": "O 100%"}, {"frequency_cm-1": 368, "symmetry": "B1u (∥ c)", "relative_intensity": 21, "raman_active": false, "kinetic_energy": "O 94%"}, {"frequency_cm-1": 378, "symmetry": "Ag", "relative_intensity": null, "raman_active": true, "kinetic_energy": "O 100%"}, {"frequency_cm-1": 391, "symmetry": "B3g", "relative_intensity": null, "raman_active": true, "kinetic_energy": "O 100%"}, {"frequency_cm-1": 392, "symmetry": "Ag", "relative_intensity": null, "raman_active": true, "kinetic_energy": "O 100%"}, {"frequency_cm-1": 427, "symmetry": "B2g", "relative_intensity": null, "raman_active": true, "kinetic_energy": "O 100%", "motion": "stretches Bi–O"}, {"frequency_cm-1": 444, "symmetry": "B1g", "relative_intensity": null, "raman_active": true, "kinetic_energy": "O 100%", "motion": "stretches Bi–O"}, {"frequency_cm-1": 486, "symmetry": "B3u (∥ a)", "relative_intensity": 44, "raman_active": false, "kinetic_energy": "O 97%", "motion": "stretches Bi–O"}, {"frequency_cm-1": 496, "symmetry": "B2u (∥ b)", "relative_intensity": 73, "raman_active": false, "kinetic_energy": "O 95%", "motion": "stretches Bi–O"}, {"frequency_cm-1": 500, "symmetry": "B3g", "relative_intensity": null, "raman_active": true, "kinetic_energy": "O 100%", "motion": "stretches Bi–O"}, {"frequency_cm-1": 528, "symmetry": "B1u (∥ c)", "relative_intensity": 69, "raman_active": false, "kinetic_energy": "O 96%", "motion": "stretches Bi–O"}, {"frequency_cm-1": 546, "symmetry": "Au", "relative_intensity": null, "raman_active": false, "kinetic_energy": "O 97%", "motion": "stretches Bi–O"}, {"frequency_cm-1": 565, "symmetry": "B2u (∥ b)", "relative_intensity": 28, "raman_active": false, "kinetic_energy": "O 91%", "motion": "stretches Bi–O"}, {"frequency_cm-1": 567, "symmetry": "Ag", "relative_intensity": null, "raman_active": true, "kinetic_energy": "O 100%", "motion": "stretches Bi–O"}, {"frequency_cm-1": 569, "symmetry": "B1u (∥ c)", "relative_intensity": 24, "raman_active": false, "kinetic_energy": "O 92%", "motion": "stretches Bi–O"}, {"frequency_cm-1": 571, "symmetry": "B3u (∥ a)", "relative_intensity": 7, "raman_active": false, "kinetic_energy": "O 97%", "motion": "stretches Bi–O"}, {"frequency_cm-1": 614, "symmetry": "B2g", "relative_intensity": null, "raman_active": true, "kinetic_energy": "O 100%", "motion": "stretches Bi–O"}, {"frequency_cm-1": 634, "symmetry": "Ag", "relative_intensity": null, "raman_active": true, "kinetic_energy": "O 100%", "motion": "stretches Bi–O"}, {"frequency_cm-1": 635, "symmetry": "B3g", "relative_intensity": null, "raman_active": true, "kinetic_energy": "O 100%", "motion": "stretches Bi–O"}]}, "structure": {"cell": {"a": 8.011, "b": 11.038, "c": 8.175}, "sites": [["Ba", "4a", 0, 0, 0], ["Ba", "4c", 0.25, 0.25, 0.25], ["Bi", "4b", 0, 0, 0.5], ["Bi", "4d", 0.25, 0.25, 0.75], ["O", "4e", 0, 0.25, 0.8512], ["O", "8h", 0, 0.0915, 0.2851], ["O", "16j", 0.204, 0.1192, 0.5673]], "relaxed_in": "r²SCAN", "starting_structure": "a guess, made by putting other elements into another crystal's structure, and relaxing or resizing it with learned potentials"}, "ground_state": {"method": "r²SCAN", "program": "dft", "energy_above_hull_meV_per_atom": 0, "magnetic_order": "none"}, "notes_on_the_results": {"notes": ["The Born charges, as means over directions and each element's atoms, are 2.84 for Ba, 5.22 for Bi and −2.30 for O.", "Spin–orbit coupling may invert the bands, and these values, which leave it out, could then be far off.", "The remaining notes are on the crystal's structure and ground state.", "At its size, the gap in r²SCAN is typically 20 to 40% too narrow, by our tests, and can be under half the real one."]}, "run_times": {"this_property": ["r²SCAN DFPT Γ-point phonons, permittivity and Born charges with their ground state (22 atoms, 4×4×4 k-mesh, 4×4×4 k-mesh for the density and further k-points of its own for the field's response): 2.5 min on 16 vCPUs (AMD EPYC)."]}}